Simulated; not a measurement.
{"material": "P4/mmm TaRu(101) on I4/mmm Sr₂TiO₄(001)", "family": "metals on semiconductors and insulators", "design": {"substrate": "Sr2TiO4", "film": "TaRu", "fit": 1}, "method": "One abrupt interface between two stoichiometric slabs in vacuum, at 0 K, with the film strained to the substrate. Indices are on the axes of each space group's standard setting. Each crystal was relaxed beforehand in r²SCAN+rVV10 in VASP. The learned potential PET-MAD ranked its faces and endings, and with D3 chose the arrangement, and but for magnetic metals and some other magnets set the film's thinning and inner displacements and each slab's far face, which DFT holds as they are. r²SCAN+rVV10 in our DFT code (PAW, 480 eV, dipole correction) relaxed up to 6 Å on each side of the interface, and the same atoms of each slab alone, for up to three pairs of endings. The values are those of the pair with the highest work of separation less the cost of its two cuts, which is the potential's less what the bare slabs gain in DFT. Band edges are those of the unstrained bulk crystals in HSE06, plus any spin–orbit shift from r²SCAN in VASP, lined up by the atoms' potentials in each slab's middle, and followed to the interface along any field there.", "check_against_measurements": {"summary": "The barriers were compared with published measurements on 249 pairs, whatever face was measured and with a pair's two barriers related by its measured gap, and were 0.45 eV off for electrons and 0.53 for holes (root mean square), with the largest misses on wide gaps. Their differences between two substrates under one metal beat predicting none, though for electrons only narrowly without the gaps of over 5 eV, but those between two metals on one substrate didn't: they were 0.44 eV off against 0.38, though 70% of those measured at 0.2 eV or more had the right sign. The works were compared with those of 62 pairs, mostly from liquid drops on ceramics or glass and then raised by 28% (the median by which the solid metals' calculated surface energies exceed their liquids' measured surface tensions), and were 0.76 J/m² too high on average, most of all on nitrides, SiC and diamond, and their differences were worse than predicting none (1.04 against 0.54 J/m²). The dipole is unchecked. Where two metals' barriers were calculated to differ by 0.65 eV or more, the measured difference was typically a third of that, so a ranking of metals is the calculation's, and may not hold in real contacts. The 25 electron barriers that were calculated at 0.6 eV or less, with 1.5 eV or more for holes, were 0.5 eV too low on average. About a fifth of the library was added after this comparison: most of its magnets, ordered alloys and semimetals, every crystal of over 24 atoms, and those with Pr, Nd or a noble gas. Eleven electron barriers with those metals, seven of them Cr's, were then 0.77 eV off, or 0.43 without Cr on BN, which was 2.2 eV too low. Three more were stopped unfinished.", "properties": {"electron barrier": {"bar": "missed, with an error in a change of substrate of 0.63 eV, against a bar of 0.40 and 1.31 for predicting no change", "least_change_taken_as_resolved": "0.65 eV"}, "hole barrier": {"bar": "missed, with an error in a change of substrate of 0.80 eV, against a bar of 0.40 and 1.71 for predicting no change", "least_change_taken_as_resolved": "0.8 eV"}}, "failed": {"a barrier's change between two metals on one substrate": "an error of 0.44 eV, against a bar of 0.40 and 0.38 for predicting no change", "work of separation": "an error in a change of 1.04 J/m², against a bar of 0.45 and 0.54 for predicting no change"}}, "known_limit": "Against measurements of liquid metals on crystals with a gap, this method's works of separation did worse than predicting no change. They are those of ideal, clean faces, and can be many times the measured ones, above all on diamond, SiC and nitrides. Our DFT code often warns that a k-mesh, which is shifted off Γ, lacks the crystal's symmetry. For 107 bulk crystals with that warning, the HSE06 gaps were within 0.1 eV of VASP's. Its effect on the slabs is untested.", "warnings": ["Nothing tests how far the two crystals would react in time, or whether this interface could be grown. Other faces, endings or oxygen contents can give very different values."], "caution": "Some of these results are doubtful; see the notes after them.", "substrate": {"formula": "Sr2TiO4", "space_group": "I4/mmm", "lattice_lengths_A": [3.881, 3.881, 12.579], "face": "(001)", "cells_in_the_ending": 1, "outer_planes_before_relaxing": "SrO, TiO₂ at 2.0 Å", "on_the_relaxed_bare_face": "each element's outermost atom lies at a depth of 0.0 Å for O, 0.2 Å for Sr and 1.9 Å for Ti", "hse06_gap_eV": 3.53, "r2scan_rvv10_gap_without_spin_orbit_coupling_eV": 2.43, "spin_orbit_coupling_included": true, "bare_ionisation_energy_eV": 4.86, "bare_electron_affinity_eV": 1.32}, "film": {"formula": "TaRu", "space_group": "P4/mmm", "lattice_lengths_A": [3.042, 3.042, 3.378], "face": "(101)", "cells_in_the_ending": 1, "outer_planes_before_relaxing": "TaRu, TaRu at 2.3 Å", "on_the_relaxed_bare_face": "each element's outermost atom lies at a depth of 0.0 Å for Ta and 0.2 Å for Ru", "note": "The lattice lengths are the unstrained crystal's, and the bare levels the strained film's.", "bare_work_function_eV": 4.82}, "fit": "6 cells of TaRu(101) on 5 of Sr₂TiO₄(001), with [010] along [2-10], in 75.3 Å² and 177 atoms; the film is strained by −4.5% and −4.9% in the plane and +4.9% along its normal", "values": {"electron_barrier_eV": -0.1, "hole_barrier_eV": 3.63, "work_of_separation_J_per_m2": 1.79, "shortest_distance_across_A": 1.91, "interface_dipole_eV": 3.59}, "standard_errors": {"electron_barrier_eV": 0.2, "hole_barrier_eV": 0.2, "interface_dipole_eV": 0.2}, "definitions": {"electron_barrier_eV": "The substrate's conduction edge less the Fermi level.", "hole_barrier_eV": "The Fermi level less the substrate's valence edge.", "work_of_separation_J_per_m2": "The energy to part the interface into two relaxed slabs, with the film still strained.", "shortest_distance_across_A": "The shortest distance between an atom of the substrate and one of the film.", "interface_dipole_eV": "How far joining raises the film's levels against the substrate's, from where a common vacuum level puts them.", "standard_errors": "Rough allowances for tied endings, a field in a slab, charge in r²SCAN's bands or a semimetal's gap on the k-mesh. They aren't statistical, and leave out the method's own error."}, "search": ["the learned potential PET-MAD, with D3's dispersion, relaxed 32 placings, and has a work of separation of 2.07 J/m² for this one", "Sr₂TiO₄ ends, before relaxing and in one cell of its face, in SrO, TiO₂ at 2.0 Å", "TaRu ends, before relaxing and in one cell of its face, in TaRu, TaRu at 2.3 Å"], "other_endings": [], "bonding": "shortest distance across 1.91 Å (Ta–O, the film's atom first); contacts within 1.17 times their covalent radii and 0.7 Å of both atoms' shortest: Ta–O 5.3 per nm² at 1.91–1.95 Å, Ru–Sr 8.0 per nm² at 3.28–3.86 Å, Ta–Sr 2.7 per nm² at 3.31–3.32 Å", "structure": {"cell_A": [[3.881, 7.763, 0.0], [-7.763, 3.881, 0.0], [0.0, 0.0, 44.8]], "symbols": "O Sr Ti O O Sr O O Sr Ti O O Sr O O Sr Ti O O Sr O O Sr Ti O O Sr O O Sr Ti O O Sr O O Sr Ti O O Sr O O Sr Ti O O Sr O O Sr Ti O O Sr O O Sr Ti O O Sr O O Sr Ti O O Sr O O Sr Ti O O Sr O O Sr Ti O O Sr O O Sr Ti O O Sr O O Sr Ti O O Sr O O Sr Ti O O Sr O Ta Ru Ta Ru Ta Ru Ta Ru Ta Ru Ta Ru Ta Ru Ta Ru Ta Ru Ta Ru Ta Ru Ta Ru Ta Ru Ta Ru Ta Ru Ta Ru Ta Ru Ta Ru Ta Ru Ta Ru Ta Ru Ta Ru Ta Ru Ta Ru Ta Ru Ta Ru Ta Ru Ta Ru Ta Ru Ta Ru Ta Ru Ta Ru Ta Ru Ta Ru Ta Ru Ta Ru", "substrate_atoms": 105, "positions_from_the_learned_potential_A": [[-3.89, 3.88, 6.74], [-1.94, 5.83, 6.91], [-3.88, 3.89, 8.68], [-1.94, 3.88, 8.7], [-3.88, 5.82, 8.69], [-1.94, 5.82, 10.54], [-3.89, 3.88, 10.69], [-1.94, 5.82, 13.01], [-3.88, 3.88, 13.17], [-1.94, 5.82, 15.0], [-3.88, 5.82, 15.0], [-1.94, 3.88, 15.0], [-3.88, 3.88, 16.83], [-1.94, 5.82, 16.99], [-3.99, 3.98, 19.35], [-1.88, 5.81, 19.44], [-3.85, 3.89, 21.19], [-1.95, 3.89, 21.18], [-3.88, 5.82, 21.57], [-1.88, 5.77, 23.17], [0.09, 8.09, 23.5], [-3.89, 7.76, 6.74], [-1.94, 9.71, 6.91], [-3.88, 7.77, 8.68], [-1.94, 7.76, 8.7], [-3.88, 9.7, 8.69], [-1.94, 9.71, 10.54], [-3.89, 7.76, 10.69], [-1.94, 9.7, 13.01], [-3.88, 7.76, 13.17], [-1.94, 9.7, 15.0], [-3.88, 9.7, 15.0], [-1.94, 7.76, 15.0], [-3.88, 7.76, 16.83], [-1.94, 9.7, 16.99], [-3.77, 7.66, 19.35], [-1.94, 9.7, 19.44], [-3.91, 7.75, 21.2], [-1.96, 7.78, 21.52], [-3.87, 9.65, 21.29], [-1.94, 9.7, 23.17], [-3.2, 3.7, 23.68], [3.87, 7.76, 6.74], [-5.82, 5.83, 6.91], [-7.76, 3.89, 8.68], [-5.83, 3.88, 8.7], [-0.0, 1.94, 8.69], [-5.82, 5.82, 10.54], [3.88, 7.76, 10.69], [-5.82, 5.82, 13.01], [-7.76, 3.88, 13.17], [-5.82, 5.82, 15.0], [0.0, 1.94, 15.0], [-5.82, 3.88, 15.0], [-7.76, 3.88, 16.83], [-5.82, 5.82, 16.99], [-3.81, 11.58, 19.35], [-5.88, 5.84, 19.44], [-3.86, 11.57, 21.24], [-5.79, 3.86, 21.52], [0.04, 1.87, 21.29], [-5.87, 5.86, 23.17], [-4.54, 7.94, 23.67], [-0.01, 3.88, 6.74], [1.95, 5.83, 6.91], [0.0, 3.89, 8.68], [1.94, 3.88, 8.7], [-0.0, 5.82, 8.69], [1.94, 5.82, 10.54], [-0.0, 3.88, 10.69], [1.94, 5.82, 13.01], [0.0, 3.88, 13.17], [1.94, 5.82, 15.0], [0.0, 5.82, 15.0], [-5.82, 7.76, 15.0], [0.0, 3.88, 16.83], [1.94, 5.82, 16.99], [0.0, 3.88, 19.25], [1.88, 5.81, 19.45], [0.0, 3.88, 21.28], [-5.8, 7.75, 21.17], [-0.03, 5.89, 21.29], [1.67, 5.89, 23.12], [-3.95, 11.32, 23.49], [-0.01, 7.76, 6.74], [-1.94, 1.95, 6.91], [0.0, 7.77, 8.68], [1.94, 7.76, 8.7], [-0.0, 9.7, 8.69], [-1.94, 1.94, 10.54], [-0.0, 7.76, 10.69], [-1.94, 1.94, 13.01], [0.0, 7.76, 13.17], [-1.94, 1.94, 15.0], [-3.88, 1.94, 15.0], [1.94, 7.76, 15.0], [0.0, 7.76, 16.83], [-1.94, 1.94, 16.99], [-0.06, 7.82, 19.35], [-1.87, 1.95, 19.45], [-0.01, 7.83, 21.24], [1.95, 7.76, 21.31], [-3.88, 1.99, 21.3], [-1.66, 1.88, 23.13], [0.01, 3.88, 23.1], [0.34, 2.11, 38.06], [-2.24, 1.78, 37.8], [-1.6, 3.08, 35.61], [-0.29, 0.8, 35.75], [-0.12, 2.33, 33.26], [-2.7, 2.0, 33.26], [-2.55, 3.53, 30.96], [-1.27, 1.29, 30.74], [-0.72, 2.66, 28.45], [-3.25, 2.25, 28.6], [-2.92, 3.58, 25.56], [-1.39, 1.35, 26.32], [-3.54, 4.05, 38.06], [-6.12, 3.72, 37.8], [-5.48, 5.02, 35.61], [-4.17, 2.74, 35.75], [-4.0, 4.27, 33.26], [-6.58, 3.95, 33.26], [-6.44, 5.49, 30.94], [-5.16, 3.22, 30.77], [-4.5, 4.49, 28.53], [-7.13, 4.24, 28.59], [-6.47, 5.59, 26.38], [-5.29, 3.23, 26.36], [2.93, 7.28, 38.06], [0.35, 6.95, 37.8], [0.98, 8.25, 35.61], [2.3, 5.98, 35.75], [2.47, 7.5, 33.26], [-0.11, 7.18, 33.26], [0.05, 8.72, 30.94], [1.32, 6.46, 30.73], [1.95, 7.76, 28.42], [-0.62, 7.41, 28.6], [0.07, 8.4, 25.41], [1.41, 6.41, 26.32], [-0.95, 9.22, 38.06], [-3.53, 8.89, 37.8], [-2.9, 10.19, 35.61], [-1.58, 7.92, 35.75], [-1.41, 9.44, 33.26], [-4.0, 9.12, 33.26], [-3.85, 10.66, 30.94], [-2.55, 8.4, 30.77], [-1.94, 9.71, 28.47], [-4.5, 9.4, 28.6], [-3.93, 11.01, 25.41], [-2.46, 8.41, 26.36], [1.63, 4.69, 38.06], [-0.95, 4.36, 37.8], [-0.31, 5.66, 35.61], [1.0, 3.39, 35.75], [1.18, 4.92, 33.26], [-1.41, 4.59, 33.26], [-1.24, 6.13, 30.94], [0.03, 3.87, 30.75], [0.73, 5.11, 28.45], [-1.95, 4.87, 28.63], [-1.28, 6.06, 26.38], [0.0, 3.89, 26.24], [-2.25, 6.63, 38.06], [-4.83, 6.3, 37.8], [-4.19, 7.6, 35.61], [-2.88, 5.33, 35.75], [-2.7, 6.86, 33.26], [-5.29, 6.53, 33.26], [-5.13, 8.08, 30.97], [-3.85, 5.81, 30.78], [-3.26, 7.16, 28.52], [-5.8, 6.78, 28.63], [-4.83, 8.07, 25.54], [-3.88, 5.82, 26.42]], "relaxed_positions_A": [[-3.89, 3.88, 6.74], [-1.94, 5.83, 6.91], [-3.88, 3.89, 8.68], [-1.94, 3.88, 8.7], [-3.88, 5.82, 8.69], [-1.94, 5.82, 10.54], [-3.89, 3.88, 10.69], [-1.94, 5.82, 13.01], [-3.88, 3.88, 13.17], [-1.94, 5.82, 15.0], [-3.88, 5.82, 15.0], [-1.94, 3.88, 15.0], [-3.88, 3.88, 16.83], [-1.94, 5.82, 16.99], [-4.0, 3.97, 19.33], [-1.89, 5.8, 19.46], [-3.86, 3.9, 21.18], [-1.96, 3.89, 21.15], [-3.88, 5.82, 21.55], [-1.87, 5.77, 23.17], [0.11, 8.13, 23.58], [-3.89, 7.76, 6.74], [-1.94, 9.71, 6.91], [-3.88, 7.77, 8.68], [-1.94, 7.76, 8.7], [-3.88, 9.7, 8.69], [-1.94, 9.71, 10.54], [-3.89, 7.76, 10.69], [-1.94, 9.7, 13.01], [-3.88, 7.76, 13.17], [-1.94, 9.7, 15.0], [-3.88, 9.7, 15.0], [-1.94, 7.76, 15.0], [-3.88, 7.76, 16.83], [-1.94, 9.7, 16.99], [-3.75, 7.67, 19.33], [-1.94, 9.7, 19.47], [-3.9, 7.74, 21.18], [-1.95, 7.78, 21.52], [-3.88, 9.65, 21.29], [-1.94, 9.7, 23.18], [-3.22, 3.73, 23.68], [3.87, 7.76, 6.74], [-5.82, 5.83, 6.91], [-7.76, 3.89, 8.68], [-5.83, 3.88, 8.7], [-0.0, 1.94, 8.69], [-5.82, 5.82, 10.54], [3.88, 7.76, 10.69], [-5.82, 5.82, 13.01], [-7.76, 3.88, 13.17], [-5.82, 5.82, 15.0], [0.0, 1.94, 15.0], [-5.82, 3.88, 15.0], [-7.76, 3.88, 16.83], [-5.82, 5.82, 16.99], [-3.81, 11.57, 19.32], [-5.87, 5.84, 19.46], [-3.86, 11.57, 21.2], [-5.81, 3.86, 21.52], [0.03, 1.87, 21.27], [-5.89, 5.88, 23.17], [-4.53, 7.91, 23.68], [-0.01, 3.88, 6.74], [1.95, 5.83, 6.91], [0.0, 3.89, 8.68], [1.94, 3.88, 8.7], [-0.0, 5.82, 8.69], [1.94, 5.82, 10.54], [-0.0, 3.88, 10.69], [1.94, 5.82, 13.01], [0.0, 3.88, 13.17], [1.94, 5.82, 15.0], [0.0, 5.82, 15.0], [-5.82, 7.76, 15.0], [0.0, 3.88, 16.83], [1.94, 5.82, 16.99], [0.0, 3.88, 19.21], [1.89, 5.8, 19.47], [0.0, 3.88, 21.27], [-5.8, 7.75, 21.15], [-0.03, 5.89, 21.27], [1.71, 5.88, 23.09], [-3.98, 11.27, 23.58], [-0.01, 7.76, 6.74], [-1.94, 1.95, 6.91], [0.0, 7.77, 8.68], [1.94, 7.76, 8.7], [-0.0, 9.7, 8.69], [-1.94, 1.94, 10.54], [-0.0, 7.76, 10.69], [-1.94, 1.94, 13.01], [0.0, 7.76, 13.17], [-1.94, 1.94, 15.0], [-3.88, 1.94, 15.0], [1.94, 7.76, 15.0], [0.0, 7.76, 16.83], [-1.94, 1.94, 16.99], [-0.07, 7.83, 19.32], [-1.88, 1.96, 19.47], [-0.01, 7.83, 21.2], [1.94, 7.76, 21.3], [-3.87, 1.99, 21.29], [-1.7, 1.88, 23.09], [0.0, 3.88, 23.07], [0.06, 2.24, 38.08], [-2.52, 1.91, 37.82], [-1.88, 3.21, 35.63], [-0.57, 0.94, 35.77], [-0.4, 2.46, 33.28], [-2.98, 2.14, 33.28], [-2.54, 3.52, 30.95], [-1.25, 1.27, 30.86], [-0.7, 2.64, 28.51], [-3.25, 2.25, 28.62], [-2.93, 3.58, 25.56], [-1.37, 1.38, 26.32], [-3.82, 4.18, 38.08], [-6.4, 3.85, 37.82], [-5.77, 5.15, 35.63], [-4.45, 2.88, 35.77], [-4.28, 4.4, 33.28], [-6.86, 4.08, 33.28], [-6.43, 5.48, 30.93], [-5.15, 3.22, 30.89], [-4.49, 4.49, 28.57], [-7.14, 4.21, 28.6], [-6.44, 5.58, 26.42], [-5.26, 3.21, 26.38], [2.65, 7.42, 38.08], [0.07, 7.09, 37.82], [0.7, 8.39, 35.63], [2.02, 6.11, 35.77], [2.19, 7.64, 33.28], [-0.4, 7.32, 33.28], [0.07, 8.71, 30.93], [1.33, 6.46, 30.86], [1.95, 7.76, 28.45], [-0.61, 7.42, 28.6], [0.1, 8.44, 25.5], [1.39, 6.38, 26.32], [-1.23, 9.36, 38.08], [-3.81, 9.03, 37.82], [-3.18, 10.33, 35.63], [-1.87, 8.05, 35.77], [-1.69, 9.58, 33.28], [-4.28, 9.26, 33.28], [-3.84, 10.65, 30.93], [-2.53, 8.39, 30.9], [-1.93, 9.7, 28.54], [-4.49, 9.39, 28.62], [-3.97, 10.96, 25.5], [-2.48, 8.42, 26.38], [1.35, 4.83, 38.08], [-1.23, 4.5, 37.82], [-0.59, 5.8, 35.63], [0.72, 3.52, 35.77], [0.9, 5.05, 33.28], [-1.69, 4.73, 33.28], [-1.23, 6.12, 30.93], [0.04, 3.86, 30.87], [0.72, 5.12, 28.51], [-1.95, 4.86, 28.64], [-1.29, 6.04, 26.42], [0.02, 3.87, 26.32], [-2.53, 6.77, 38.08], [-5.11, 6.44, 37.82], [-4.47, 7.74, 35.63], [-3.16, 5.47, 35.77], [-2.98, 6.99, 33.28], [-5.57, 6.67, 33.28], [-5.13, 8.08, 30.95], [-3.84, 5.8, 30.91], [-3.25, 7.15, 28.58], [-5.8, 6.78, 28.63], [-4.81, 8.05, 25.56], [-3.87, 5.82, 26.45]], "largest_force_eV_per_A": 0.048}, "notes_on_the_results": {"warnings": ["The Fermi level has reached r²SCAN's own conduction band, whose carriers hold it back, so the barriers are less sure. The edges are read just behind the relaxed atoms.", "A negative barrier's size isn't reliable, since the edges were corrected after the charge had settled, and the k-mesh misses the band's extremum. It means that there is little or no barrier, and that the other is about the gap.", "The crystals have begun to react or mix, and the values include that. These atoms have lost at least half of their shortest bonds to their own crystal, and are bonded to the other: 1 O of Sr₂TiO₄ (from Ti to Ta)."]}, "run_times": ["structure search with the learned potential PET-MAD and D3 (177 atoms): 244 s on 16 vCPUs (Intel Xeon).", "r²SCAN+rVV10 potentials and edges of a bulk crystal in our DFT code (7 atoms): 4 s on 16 vCPUs (AMD EPYC).", "HSE06 band edges of a bulk crystal in our DFT code (7 atoms): 5 s on 16 vCPUs (AMD EPYC).", "r²SCAN+rVV10 relaxation of a slab in our DFT code, 3 runs (72 to 177 atoms): 44 to 1,507 s each on 16 vCPUs (AMD EPYC).", "r²SCAN+rVV10 single point of a slab in our DFT code (177 atoms): 285 s on 60 vCPUs (Intel Xeon).", "r²SCAN+rVV10 single point of a slab in our DFT code, 2 runs (72 to 105 atoms): 51 to 111 s each on 16 vCPUs (AMD EPYC, Intel Xeon)."]}